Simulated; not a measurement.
{"series": "Wet etching by HF₂⁻ with NH₄⁺, with 3 further water molecules: Si–OSi(OH)₃, with OH or F on the centre", "what_changes": "the number of F groups on the centre", "about": "These values are gathered from the members' own records, and the series may have further members that aren't given here. A pair of members is compared in the methods that have both. The methods disagree on it if two put it in opposite orders, each by more than any stated margin, and it's otherwise too close to tell if one is within that margin. Signs are counted likewise. A percentage is null where the mean size is within the margin. Agreement between methods doesn't show that they're right.", "quantities": [{"quantity": "the free-energy barrier at 25 °C, in kJ/mol, as the largest rise from the separate reactants, their complex or an intermediate", "methods_and_checks": ["Each cluster is a free molecule, whose name gives the bond that breaks after a dash, or as atoms 1 and 2 of its SMILES, and one step's rate isn't a film's etch rate. The functionals' values are def2-TZVPD single points by PySCF 2.15.1, in SMD water unless another continuum is named, on B3LYP-D4's structures, which a learned potential proposed, and with B3LYP-D4's vibrations. Any CCSD(T) is Psi4 1.11's DLPNO, with MP2's correction to the basis limit and ωB97M-V's solvation. The separate reactants are the cluster alone, and the etchant with its waters, each at 1 mol/L but for water, which is pure. Every method's barrier is along the path whose top is the lowest found by ωB97M-V, though it may start from a minimum beside that path, and every method's highest free energy is on that same path, which needn't be the lowest by the other methods. These calculations missed their check against measurements. ωB97M-V's barriers are 13 kJ/mol (17%) off on average for molecules in water, and order 49 of 53 clearly different pairs rightly, but its differences are about as far off as the measured ones are large. Against films' etch rates it's 27 kJ/mol (30%) off for Si, Ge and their compounds, and 44 (54%) too low for metals' oxides. It orders only 24 of 35 clear pairs of films rightly, and wrongly makes nitride faster than silica in dilute HF, and Ge slower than Si in H₂O₂.", "The etchant's parts start together, and the cost of bringing them together from a dilute bath is left out."], "members": [{"member": "Si(OH)₃–OSi(OH)₃", "note": "Associative. Its zero leaves out the coming together of HF₂⁻ and NH₄⁺ from a dilute bath, whose free energy is +11 kJ/mol by ωB97M-V at 1 mol/L, from three waters round each.", "ωB97M-V": 36.7, "PBE0-D3(BJ)": 47.6, "r²SCAN-D4": 45.0, "LC-ωPBE-D3(BJ)": 43.4, "ωB97M-V in C-PCM": 39.7}, {"member": "Si(OH)₂F–OSi(OH)₃", "note": "Associative. Its zero leaves out the coming together of HF₂⁻ and NH₄⁺ from a dilute bath, whose free energy is +11 kJ/mol by ωB97M-V at 1 mol/L, from three waters round each.", "ωB97M-V": 41.6, "PBE0-D3(BJ)": 46.3, "r²SCAN-D4": 40.0, "LC-ωPBE-D3(BJ)": 50.1, "ωB97M-V in C-PCM": 41.9}, {"member": "Si(OH)F₂–OSi(OH)₃", "note": "Associative. Its zero leaves out the coming together of HF₂⁻ and NH₄⁺ from a dilute bath, whose free energy is +11 kJ/mol by ωB97M-V at 1 mol/L, from three waters round each.", "ωB97M-V": 36.1, "r²SCAN-D4": 32.7, "LC-ωPBE-D3(BJ)": 39.4, "ωB97M-V in C-PCM": 33.9}, {"member": "SiF₃–OSi(OH)₃", "note": "Associative. Its zero leaves out the coming together of HF₂⁻ and NH₄⁺ from a dilute bath, whose free energy is +11 kJ/mol by ωB97M-V at 1 mol/L, from three waters round each.", "ωB97M-V": 16.8, "PBE0-D3(BJ)": 27.7, "r²SCAN-D4": 20.9, "LC-ωPBE-D3(BJ)": 23.8, "ωB97M-V in C-PCM": 24.3}]}, {"quantity": "the path's highest free energy above the separate reactants at 25 °C, in kJ/mol", "methods_and_checks": ["Each cluster is a free molecule, whose name gives the bond that breaks after a dash, or as atoms 1 and 2 of its SMILES, and one step's rate isn't a film's etch rate. The functionals' values are def2-TZVPD single points by PySCF 2.15.1, in SMD water unless another continuum is named, on B3LYP-D4's structures, which a learned potential proposed, and with B3LYP-D4's vibrations. Any CCSD(T) is Psi4 1.11's DLPNO, with MP2's correction to the basis limit and ωB97M-V's solvation. The separate reactants are the cluster alone, and the etchant with its waters, each at 1 mol/L but for water, which is pure. Every method's barrier is along the path whose top is the lowest found by ωB97M-V, though it may start from a minimum beside that path, and every method's highest free energy is on that same path, which needn't be the lowest by the other methods. These calculations missed their check against measurements. ωB97M-V's barriers are 13 kJ/mol (17%) off on average for molecules in water, and order 49 of 53 clearly different pairs rightly, but its differences are about as far off as the measured ones are large. Against films' etch rates it's 27 kJ/mol (30%) off for Si, Ge and their compounds, and 44 (54%) too low for metals' oxides. It orders only 24 of 35 clear pairs of films rightly, and wrongly makes nitride faster than silica in dilute HF, and Ge slower than Si in H₂O₂.", "The etchant's parts start together, and the cost of bringing them together from a dilute bath is left out."], "members": [{"member": "Si(OH)₃–OSi(OH)₃", "ωB97M-V": 35.3, "PBE0-D3(BJ)": 38.2, "r²SCAN-D4": 33.2, "LC-ωPBE-D3(BJ)": 43.4, "ωB97M-V in C-PCM": 36.1}, {"member": "Si(OH)₂F–OSi(OH)₃", "ωB97M-V": 41.6, "PBE0-D3(BJ)": 43.4, "r²SCAN-D4": 34.5, "LC-ωPBE-D3(BJ)": 50.1, "ωB97M-V in C-PCM": 41.9}, {"member": "Si(OH)F₂–OSi(OH)₃", "ωB97M-V": 25.4, "r²SCAN-D4": 19.2, "LC-ωPBE-D3(BJ)": 33.9, "ωB97M-V in C-PCM": 29.4}, {"member": "SiF₃–OSi(OH)₃", "ωB97M-V": 13.6, "PBE0-D3(BJ)": 15.2, "r²SCAN-D4": 7.6, "LC-ωPBE-D3(BJ)": 19.4, "ωB97M-V in C-PCM": 16.5}]}]}